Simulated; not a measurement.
{"formula": "BaGaAsO", "space_group": "P6_3mc", "property": "lattice thermal conductivity", "of": {"temperature_K": 300}, "method": {"name": "the phonons' Boltzmann equation with three-phonon, four-phonon and isotope scattering, and wave-like tunnelling between branches, on forces from r²SCAN", "program": "The DFT code, phono3py 4.13 and FourPhonon 1.3, with our own scripts for the force constants", "known_error": "In our test of r²SCAN near 300 K on 44 crystals that are bonded in three dimensions, it lay typically 13% above single crystals' measured values and 50% above polycrystals', and one in ten was off by a factor of 2."}, "notes": ["The crystal is taken as perfectly ordered, and any mixing of its elements on one kind of site, as in a solid solution, would usually lower the conductivity, and greatly if their masses differ widely.", "The conductivity is a mean over directions, for the perfect lattice as it is at 0 K, whether or not that survives to this temperature.", "The force constants were fitted to the forces in 108 randomly displaced supercells, with Born charges found by perturbation theory with r²SCAN.", "The strongest bonds set the cubic forces' share, which says little of a loosely held atom.", "The carriers' medians are weighted by the heat that each mode carries, and that of the free path needn't be the product of the other two. These medians follow whichever modes still carry the heat, so more scattering can raise them.", "The carriers' speed along a direction is only its part that way, and the figures that name no direction are of the mean.", "Branches are counted from the lowest at each wavevector.", "The phonons' mesh has 1,445 wavevectors, and a listed mode's share of the heat is that of all its equivalent wavevectors together. The modes nearest Γ also stand for the longer waves that the mesh misses, so their shares, and those of the lowest frequencies, depend on the mesh.", "Tunnelling between branches is in the conductivity, and is left out of the shares of the heat and of the medians.", "The grains' walls are taken to scatter every phonon. The values by axis within one grain include tunnelling.", "Wavevectors q are in the reciprocal axes of the conventional cell.", "The remaining notes are on the crystal's structure and ground state.", "The gap in r²SCAN is typically 20 to 30% too narrow, by our tests."], "caution": "Some of these results are doubtful; see the notes after them.", "values": {"conductivity_W_per_m_K": 6.3, "conductivity_by_axis_W_per_m_K": {"a": 7.5, "b": 7.5, "c": 3.8}, "isotopically_pure_conductivity_W_per_m_K": 6.3, "conductivity_in_100_nm_grains_W_per_m_K": 4.2, "conductivity_by_axis_within_one_100_nm_grain_W_per_m_K": {"a": 5.2, "b": 5.2, "c": 2.2}, "frequency_below_which_heat_is_carried_in_100_nm_grains_cm-1": {"50%": 75, "90%": 142}, "percent_of_heat_by_the_lowest_three_branches_in_100_nm_grains": 41, "lattice_thermal_diffusivity_mm2_per_s": 3.9, "isochoric_heat_capacity_MJ_per_m3_K": 1.63, "heat_carriers": {"median_free_path_nm": 26, "median_speed_km_per_s": 2.0, "median_lifetime_ps": 14, "percent_of_heat_capacity_that_carries_half_the_heat": 3.6}, "heat_carriers_along_the_best_direction": {"median_speed_km_per_s": 1.4, "median_lifetime_ps": 12, "percent_of_heat_capacity_that_carries_half_the_heat": 2.7}, "heat_carriers_along_the_worst_direction": {"median_speed_km_per_s": 1.9, "median_lifetime_ps": 23, "percent_of_heat_capacity_that_carries_half_the_heat": 0.43}, "frequency_below_which_heat_is_carried_cm-1": {"50%": 55, "90%": 126}, "percent_of_heat_by_frequency_cm-1": {"0 to 20": 13, "20 to 40": 18, "40 to 60": 23, "60 to 80": 12, "80 to 100": 12, "100 to 120": 10, "120 to 140": 5, "140 to 160": 2, "160 to 180": 0, "180 to 200": 1, "over 200": 5}, "percent_of_heat_by_branch": {"1": 22, "2": 14, "3": 18, "4": 7, "5": 8, "6": 4, "7 to 24": 26}, "modes_that_carry_the_most_heat": [{"branch": 1, "at": "q = (1/17, 0, 0)", "equivalent_wavevectors": 6, "frequency_cm-1": 13, "speed_km_per_s": 2.3, "lifetime_ps": 360, "percent_of_heat": 5.0}, {"branch": 1, "at": "q = (1/17, 0, 1/5)", "equivalent_wavevectors": 12, "frequency_cm-1": 18, "speed_km_per_s": 2.3, "lifetime_ps": 160, "percent_of_heat": 3.9}, {"branch": 3, "at": "q = (1/17, 0, 0)", "equivalent_wavevectors": 6, "frequency_cm-1": 24, "speed_km_per_s": 4.4, "lifetime_ps": 67, "percent_of_heat": 3.4}, {"branch": 3, "at": "q = (1/17, 0, 1/5)", "equivalent_wavevectors": 12, "frequency_cm-1": 32, "speed_km_per_s": 4.2, "lifetime_ps": 28, "percent_of_heat": 2.3}, {"branch": 3, "at": "q = (0, 0, 1/5)", "equivalent_wavevectors": 2, "frequency_cm-1": 22, "speed_km_per_s": 4.0, "lifetime_ps": 120, "percent_of_heat": 1.9}, {"branch": 3, "at": "q = (1/17, 1/17, 0)", "equivalent_wavevectors": 6, "frequency_cm-1": 41, "speed_km_per_s": 4.0, "lifetime_ps": 50, "percent_of_heat": 1.6}, {"branch": 2, "at": "q = (1/17, 0, 1/5)", "equivalent_wavevectors": 12, "frequency_cm-1": 18, "speed_km_per_s": 2.3, "lifetime_ps": 64, "percent_of_heat": 1.6}, {"branch": 2, "at": "q = (1/17, 0, 0)", "equivalent_wavevectors": 6, "frequency_cm-1": 13, "speed_km_per_s": 2.5, "lifetime_ps": 87, "percent_of_heat": 1.4}], "heat_capacity_weighted_anharmonic_linewidth_percent_of_frequency": 1.1, "cubic_forces_at_classical_thermal_displacements_percent_of_harmonic": 20, "four_phonon_percent_of_heat_carrying_phonons_scattering": 8, "tunnelling_percent_of_conductivity": 1}, "structure": {"cell": {"a": 4.153, "c": 12.34}, "sites": [["Ba", "2b", "1/3", "2/3", 0], ["Ga", "2a", 0, 0, 0.222], ["As", "2b", "1/3", "2/3", 0.2901], ["O", "2a", 0, 0, 0.0718]], "relaxed_in": "r²SCAN", "starting_structure": "a guess, made by putting other elements into another crystal's structure, and relaxing or resizing it with learned potentials"}, "ground_state": {"method": "r²SCAN", "program": "dft", "energy_above_hull_meV_per_atom": 0, "magnetic_order": "none"}, "notes_on_the_results": {"notes": ["The conductivity would be 10% higher without four-phonon scattering, and 4% lower in the relaxation-time approximation.", "Our own correction for the longest sound waves, which phono3py's mesh samples poorly, gives 9% of the conductivity.", "By the fitted force constants, the lowest optical mode at Γ is 48 cm⁻¹, moving the atoms mostly perpendicular to c, with 53% of its kinetic energy on Ba, 23% on Ga and 19% on As; and the lowest mode of the waves that double the cell, at A, is 31 cm⁻¹, moving the atoms mostly perpendicular to c, with 48% of its kinetic energy on Ba, 24% on As and 24% on Ga. Under 40 cm⁻¹ the fit can be off by tens of cm⁻¹, and can hide a weak instability. A mode can be low because its atoms are heavy, so these shares needn't show which atom is held most loosely.", "A separate calculation of its harmonic spectrum, by frozen waves, found no imaginary mode at its own wavevectors."]}, "run_times": {"this_property": ["Drawing of randomly displaced supercells: 1 s on 4 vCPUs (AMD EPYC).", "r²SCAN single point, 86 runs: from 8 s (32 atoms, 12 k-points) to 21 s (40 atoms, 24 k-points) on 16 vCPUs (AMD EPYC), summing to 15 min.", "r²SCAN single point, 26 runs: from 17 s (24 atoms, 16 k-points) to 36 s (24 atoms, 18 k-points) on 4 vCPUs (AMD EPYC), summing to 9.4 min.", "r²SCAN DFPT permittivity and Born charges with their ground state (8 atoms, 192 k-points, 980-point k-mesh for the density and further k-points of its own for the field's response): 69 s on 16 vCPUs (AMD EPYC).", "phono3py and FourPhonon, phonon Boltzmann transport with three-phonon scattering and randomly sampled four-phonon processes, after a fit of force constants to given forces (8 atoms, 1,445 three-phonon q-points): 3.1 min on 16 vCPUs (AMD EPYC).", "Together these used 5.9 vCPU-hours."]}}